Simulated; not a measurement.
{"film": "amorphous InGaZnO₄ of low density (4.75 g/cm³)", "defect": "one added O", "series": "Added O atoms in amorphous InGaZnO₄ of low density (4.75 g/cm³), from site to site", "method": "Plane-wave PAW DFT in our DFT code, at the one k-point (¼, ¼, ¼) and at the film's own fixed lattice. r²SCAN found the structures, with the middle of a smooth cutoff at 330 eV in the searches and then at 540 eV. HSE06, DD-PBE0 and HISS are single points at those structures, at 510 eV. DD-PBE0 has 1/ε∞ = 0.337 of exact exchange, by the film's calculated ε∞, and HISS is a double range-separated hybrid. An even number of electrons was relaxed without spin, and then tested for a lower magnetic state in r²SCAN, but in the hybrids only at a peroxide's saddles with a narrow gap. \"HSE06, relaxed\" is no single point, but has each structure converged again in HSE06. At each charge DFT relaxed starting structures about the site. Where a first round of those gave a form of the wanted sort, with an even number of electrons, a learned potential proposed more. The lowest form of that sort was taken, which needn't be the lowest in the cell. Where hops were searched, it then settled, step by step, into any lower minimum that it reaches with its charge kept, either over less than 0.2 eV or, if that minimum is no hop away, by a way no higher than its lowest hop. The film wasn't annealed about it. At −2 the added O is an oxide ion like the rest, and is taken to be the one that is left over when all O are matched to the perfect film's sites by the least movement. At 0 two O are bonded, as a peroxide. The first starts lay within about 3.5 Å of the chosen O, and were followed wherever they relaxed to. The charge −1, which has one hole within 4.2 Å of the added O, was searched from their forms. A single hole counts as trapped if two atoms have at least 0.45 of its spin in r²SCAN, by Hirshfeld's moments. r²SCAN tends to spread a hole, and to distort the film too little about it. It may find none where a hybrid would, and the hybrids' single points may bind one too weakly. That, or a missed form, would make the correlation energy U too low. So a hole was also relaxed in HSE06 directly, with the metals pushed back from one O near the defect, and the spin set there. It began from r²SCAN's lowest minimum, or from the form with no hole, and r²SCAN's starts may include its result. In \"HSE06, relaxed\", levels and comparisons between sites take the lower of the two forms, unless that hole went over 4.2 Å away. Where it's over 0.1 eV the lower, those comparisons leave out the other methods' values that involve this charge, as a film's means always do. They leave out those values in every method where HSE06's hole didn't stay at the defect, and r²SCAN's lies over 0.2 eV above one that spread or went elsewhere. A hop moves the defect by over 1.5 Å, or changes which anions are bonded to each other. It keeps its charge all the way, and in r²SCAN has a barrier back of at least 0.15 eV. Ways on which the charge leaves for a band weren't aimed at, and don't count. An oxide ion often moves by pushing on the next, so any O within 3 Å of it may make that move. But where the spare's own place moves no more than 1.5 Å, it's called a rearrangement, and isn't ranked among the ion's hops. A peroxide's paths were searched without spin, so a lower one on which its two holes part would be missed. A hop's barrier is r²SCAN's highest saddle over the start, with no zero-point energy or correction for images. Where it has several, those within 0.1 eV of that one were tested too, and some lower ones, as where its prefactor is large. So was every saddle at which a peroxide's bond is over 1.6 Å long, or shared with a third O, as the hybrids raise those. Its rate adds the waiting time over any of them that lengthens the wait by a quarter or more in some method. An untested one may still be the slowest. A rate is along that one way, and counts no time in any minimum but the start. A hop's end may fall further. A single hop may be undone, so these aren't the activation energies of diffusion. Climbing-image nudged elastic bands (NEBs) ran towards the likeliest neighbouring minima. A saddle was sought at each hump, and any that converged was relaxed down both sides, until saddles, or NEBs with no hump, joined the two ends, or a few rounds had run. The lowest hops found are given, with each sort of end in turn. Rates are from harmonic transition-state theory with quantum modes and no thermal expansion, times Skodje and Truhlar's tunnelling factor for a parabolic barrier. A prefactor is one saddle's rate divided by exp(−barrier/kT), so it includes the zero-point energy, which the barrier leaves out. Every method's rate has r²SCAN's prefactor, in which any other mode within 15 cm⁻¹ of zero counts as 15. The modes are the whole cell's, at the lower cutoff. Structures and charges are r²SCAN's. A way that was still unjoined after a few rounds of NEBs was dropped, unless those put it under every joined hop, in which case more were run. In, Ga and Zn count as bonded to O, F or N within 2.65, 2.35 and 2.5 Å, and to Cl within 0.35 more. Two anions are bonded within 2.1 Å, or 2.3 with Cl. A metal's count of O leaves out an added O₂. Its bond to O is broken or made if it passes that length by 0.15 Å on both sides.", "film's_making": "The film is modelled by 8 cubic, periodic and stoichiometric cells of 168 atoms, with no surface and no hydrogen of their own. A learned potential cooled each from a melt, at 10 K/ps from 1,900 to 700 K, in a swollen box that it then released, which left it less dense, with wider voids. r²SCAN relaxed the cells to zero pressure, though a cube keeps a shear stress of about 1 GPa, and aged them: it put a vacancy (neutral, and +2) or a proton at each O, or a hydride beside each metal atom, relaxed, undid that and relaxed again, and kept any form that was over 0.04 eV lower with no O–O or metal–metal bond. A wider search can still find lower ones. A sputtered or ALD film isn't made so, and its structure may differ.", "known_errors": "At 14 sites of seven such defects in two compositions, r²SCAN's search was repeated with about twice the starts and paths. Two, of F and Cl in an O's place, found lower starts and hadn't ended. Of the others' 14 lowest barriers, eight stayed within 0.05 eV, and six fell, by 3 to 23%, so a lower hop is often missed. Converged again in cells four times as large, in r²SCAN at the lower cutoff, 13 barriers moved by 0.06 eV (root mean square; 4% of their mean), and one of them by about 20%. Another, which moves 26 atoms, didn't converge there. At the same structures, 94 r²SCAN barriers, none of them O₂'s, differed in VASP by 0.05 eV (root mean square; 4% of their mean), and the oxide ion's by 9%. Against the RPA at the same structures, 131 barriers of F, Cl, N₂ and the oxide ion differed by 8% in r²SCAN, 4% in HSE06, 5% in DD-PBE0 and 14% in HISS (root mean squares, over their mean of 1.3 eV). But 31 of a peroxide were on average 5% under the RPA's in r²SCAN, and 28% over it in HSE06, 33% in DD-PBE0 and 55% in HISS. These defects' prefactors weren't tested, and nor was the harmonic approximation.", "lab_check": "We know of no measured barrier or rate that is surely this defect's, so these values are unchecked.", "cell": {"atoms": "In24 Ga24 Zn24 O96", "side_Å": 13.92, "film's_density_g/cm³": 4.75}, "site": "cell 1, site 143, an O that was chosen at random, apart from its cell's others", "charges": [{"charge": "−2", "start": {"it_is": "an oxide ion", "its_anions": [{"atom": "O", "its_metals_(and_how_many_O_each_has)": "Ga at 1.93 Å (4 O), Zn at 1.99 Å (4 O), Zn at 2.14 Å (4 O), In at 2.26 Å (6 O)", "Bader_charge_e": -1.3}]}, "other_charges'_lowest_forms,_with_electrons_at_the_conduction_edge": {"0": {"away_Å": 4.2, "over_this_start,_with_that_move_but_no_barrier_eV": {"r²SCAN": 1.86, "HSE06": 2.14, "DD-PBE0": 3.31, "HISS": 2.75, "HSE06, relaxed": 2.23}}, "−1": {"away_Å": 0.1, "over_this_start,_with_that_move_but_no_barrier_eV": {"r²SCAN": 1.17, "HSE06": 1.64, "DD-PBE0": 2.33, "HISS": 2.15, "HSE06, relaxed": 1.66}}}, "search": "43 relaxations at neighbouring places, 34 NEBs and 37 saddles, some of which may be the same", "hops": [{"hop": "the spare oxide ion moves on", "the_spare's_place_moves,_whichever_O_takes_it,_by_Å": 2.14, "saddles_on_the_way": 2, "film's_change": {"furthest_move": "O by 2.14 Å", "move_over_0.5_Å": "14 O, 6 Zn, 2 Ga and 4 In", "bonds_broken": "3 In–O, 2 Ga–O and 3 Zn–O", "bonds_made": "3 In–O, 2 Ga–O and 4 Zn–O"}, "saddle": {"its_unstable_mode_moves_most": "Zn", "moving_O's_metals": "Ga at 1.91 Å (4 O), In at 2.06 Å (4 O), In at 2.25 Å (5 O)", "atoms_within_3.5_Å_of_the_moving_O_xyz": "O 0.00 0.00 0.00; Ga 1.76 0.32 0.68; In 0.14 -1.30 -1.59; In -1.64 -0.05 1.54; Zn 0.31 2.37 -0.90; O 1.45 2.16 0.70; O 2.57 -0.64 -0.76; Zn -2.61 1.36 -0.85; O -1.01 -1.91 2.22; O -2.33 1.83 0.98; O 2.01 -0.28 2.42; O -3.12 -0.51 0.07; O -1.66 -1.15 -2.64; O 1.16 -0.39 -3.14; O -0.55 1.07 3.17; O 1.95 2.19 -1.87; Ga 2.54 0.51 -2.34", "imaginary_wavenumber_cm⁻¹": 39}, "end": {"it_is": "an oxide ion", "its_anions": [{"atom": "O", "its_metals_(and_how_many_O_each_has)": "Zn at 1.99 Å (4 O), Zn at 2.02 Å (4 O), In at 2.17 Å (5 O), In at 2.19 Å (5 O)", "Bader_charge_e": -1.28}]}, "end_over_the_start_eV": {"r²SCAN": 0.2, "HSE06": 0.11, "DD-PBE0": -0.06, "HISS": -0.16, "HSE06, relaxed": 0.12}, "barrier_eV": {"r²SCAN": 0.71, "HSE06": 0.71, "DD-PBE0": 0.59, "HISS": 0.53, "HSE06, relaxed": 0.69}, "barrier's_range_across_methods": {"eV": 0.18, "percent_of_their_mean": 28}, "zero-point_change_eV": 0.05, "rates": {"100 °C": {"prefactor_THz": 1.4, "log10_of_the_rate_per_second": {"r²SCAN": 2.6, "HSE06": 2.5, "DD-PBE0": 4.2, "HISS": 5.0, "HSE06, relaxed": 2.8}, "range_in_decades": 2.5}, "250 °C": {"prefactor_THz": 1.9, "log10_of_the_rate_per_second": {"r²SCAN": 5.5, "HSE06": 5.4, "DD-PBE0": 6.6, "HISS": 7.2, "HSE06, relaxed": 5.7}, "range_in_decades": 1.8}, "400 °C": {"prefactor_THz": 2.3, "log10_of_the_rate_per_second": {"r²SCAN": 7.0, "HSE06": 7.0, "DD-PBE0": 7.9, "HISS": 8.4, "HSE06, relaxed": 7.2}, "range_in_decades": 1.4}}, "notes": ["Much of the cell rearranges on the way, so its barrier and prefactor may depend strongly on the cell's size."]}, {"hop": "the spare oxide ion moves on", "the_spare's_place_moves,_whichever_O_takes_it,_by_Å": 4.35, "saddles_on_the_way": 2, "film's_change": {"furthest_move": "O by 1.70 Å", "move_over_0.5_Å": "21 O, 8 Zn, 3 Ga and 3 In", "bonds_broken": "4 In–O, 1 Ga–O and 3 Zn–O", "bonds_made": "3 In–O, 3 Ga–O and 9 Zn–O"}, "saddle": {"its_unstable_mode_moves_most": "Zn", "moving_O's_metals": "Ga at 1.88 Å (4 O), Ga at 2.17 Å (5 O), In at 2.26 Å (5 O)", "atoms_within_3.5_Å_of_the_moving_O_xyz": "O 0.00 0.00 0.00; Ga -0.73 -1.43 0.97; Ga -0.51 1.75 1.19; In 2.26 0.05 -0.02; Zn -1.24 -0.29 -2.19; O 0.87 1.03 2.30; O -2.55 -1.21 0.59; O -2.09 2.01 0.22; O -0.11 -3.01 0.26; O 2.22 1.73 -1.24; O -0.48 1.34 -2.85; O -0.51 -1.53 2.82; O 0.74 3.12 0.94; O 2.70 -1.85 0.71"}, "end": {"it_is": "an oxide ion", "its_anions": [{"atom": "O", "its_metals_(and_how_many_O_each_has)": "Ga at 1.80 Å (4 O), Ga at 1.94 Å (5 O), Ga at 1.94 Å (5 O)", "Bader_charge_e": -1.32}]}, "end_over_the_start_eV": {"r²SCAN": 0.53, "HSE06": 0.54, "DD-PBE0": 0.35, "HISS": 0.35, "HSE06, relaxed": 0.55}, "barrier_eV": {"r²SCAN": 0.85, "HSE06": 0.89, "DD-PBE0": 0.79, "HISS": 0.78, "HSE06, relaxed": 0.88}, "barrier's_range_across_methods": {"eV": 0.12, "percent_of_their_mean": 14}, "notes": ["It has no rates, as the start or the saddle has another imaginary mode, or the saddle none.", "Much of the cell rearranges on the way, so its barrier and prefactor may depend strongly on the cell's size."]}], "barriers_of_the_other_hops_that_were_found,_in_r²SCAN_at_the_lower_cutoff_eV": [1.2, 1.43, 1.44, 1.45, 1.82, 1.93], "notes": ["While its hops were searched, it settled 0.13 eV under the first search's lowest form, in r²SCAN, and they start from there."]}, {"charge": "0", "start": {"it_is": "a peroxide ion", "bonds": ["O–O at 1.479 Å"], "its_anions": [{"atom": "O", "its_metals_(and_how_many_O_each_has)": "In at 2.17 Å (5 O), In at 2.25 Å (5 O)", "Bader_charge_e": -0.72}, {"atom": "O", "its_metals_(and_how_many_O_each_has)": "Zn at 2.09 Å (4 O), In at 2.16 Å (5 O)", "Bader_charge_e": -0.67}]}, "other_charges'_lowest_forms,_with_electrons_at_the_conduction_edge": {"−1": {"away_Å": 4.2, "over_this_start,_with_that_move_but_no_barrier_eV": {"r²SCAN": -0.69, "HSE06": -0.51, "DD-PBE0": -0.98, "HISS": -0.6, "HSE06, relaxed": -0.57}}, "−2": {"away_Å": 4.2, "over_this_start,_with_that_move_but_no_barrier_eV": {"r²SCAN": -1.86, "HSE06": -2.14, "DD-PBE0": -3.31, "HISS": -2.75, "HSE06, relaxed": -2.23}}}, "search": "36 relaxations at neighbouring places, 11 NEBs and 12 saddles, some of which may be the same", "hops": [{"hop": "the O–O bond passes to another pair of O", "saddles_on_the_way": 3, "film's_change": {"furthest_move": "O by 2.30 Å", "move_over_0.5_Å": "3 O", "bonds_broken": "3 In–O and 1 Zn–O", "bonds_made": "3 In–O and 1 Zn–O"}, "saddle": {"its_unstable_mode_moves_most": "O", "bonds": ["O–O at 1.887 Å", "O–O at 2.004 Å"], "its_anions": [{"atom": "O", "its_metals_(and_how_many_O_each_has)": "Ga at 1.89 Å (4 O), In at 2.17 Å (5 O), In at 2.18 Å (5 O)", "Bader_charge_e": -1.03}, {"atom": "O", "its_metals_(and_how_many_O_each_has)": "Zn at 2.04 Å (4 O)", "Bader_charge_e": -0.6}, {"atom": "O", "its_metals_(and_how_many_O_each_has)": "In at 2.16 Å (5 O), In at 2.18 Å (5 O), In at 2.28 Å (5 O)", "Bader_charge_e": -1.07}], "moving_O's_metals": "Zn at 2.04 Å (4 O)", "atoms_within_3.5_Å_of_the_moving_O_xyz": "O 0.00 0.00 0.00; O 1.47 -0.97 -0.67; O -1.72 0.78 0.67; Zn 0.76 1.88 0.28; In 0.64 -0.36 -2.59; In -1.94 1.62 -1.30; O -1.35 0.19 -2.74; O 2.55 1.60 -0.63; Ga 3.08 -0.10 -0.17; O -0.38 2.95 -0.86; O -0.10 -2.48 -2.21; In 1.16 -3.11 -0.60; In -3.11 -1.02 0.85; O 1.35 2.30 2.11; In -2.14 -1.64 -2.12; O -2.22 -2.60 -0.23", "imaginary_wavenumber_cm⁻¹": 350}, "end": {"it_is": "a peroxide ion", "bonds": ["O–O at 1.478 Å"], "its_anions": [{"atom": "O", "its_metals_(and_how_many_O_each_has)": "Ga at 1.94 Å (4 O), In at 2.16 Å (5 O)", "Bader_charge_e": -0.73}, {"atom": "O", "its_metals_(and_how_many_O_each_has)": "Zn at 2.15 Å (4 O), In at 2.16 Å (5 O)", "Bader_charge_e": -0.66}]}, "end_over_the_start_eV": {"r²SCAN": 0.71, "HSE06": 0.78, "DD-PBE0": 0.83, "HISS": 0.9, "HSE06, relaxed": 0.77}, "barrier_eV": {"r²SCAN": 1.25, "HSE06": 1.64, "DD-PBE0": 1.81, "HISS": 1.97, "HSE06, relaxed": 1.64}, "barrier's_range_across_methods": {"eV": 0.72, "percent_of_their_mean": 43}, "zero-point_change_eV": -0.06, "rates": {"100 °C": {"prefactor_THz": 66.0, "log10_of_the_rate_per_second": {"r²SCAN": -3.0, "HSE06": -8.3, "DD-PBE0": -10.6, "HISS": -12.8, "HSE06, relaxed": -8.3}, "range_in_decades": 9.7}, "250 °C": {"prefactor_THz": 50.0, "log10_of_the_rate_per_second": {"r²SCAN": 1.7, "HSE06": -2.1, "DD-PBE0": -3.7, "HISS": -5.3, "HSE06, relaxed": -2.1}, "range_in_decades": 7.0}, "400 °C": {"prefactor_THz": 44.0, "log10_of_the_rate_per_second": {"r²SCAN": 4.3, "HSE06": 1.4, "DD-PBE0": 0.1, "HISS": -1.1, "HSE06, relaxed": 1.4}, "range_in_decades": 5.4}}}], "barriers_of_the_other_hops_that_were_found,_in_r²SCAN_at_the_lower_cutoff_eV": [1.48, 1.65, 1.86, 1.87, 1.91, 2.06, 2.21], "notes": ["In r²SCAN, HSE06, DD-PBE0, HISS and relaxed HSE06, another charge's lowest form lies under the top of every hop that was found, so it may sooner change its charge in a film that has free electrons. Doing so in place may take more."]}], "note_on_the_runs": "A run of rough relaxations has up to four, with the time of all and the steps of the longest.", "run_times": ["rough r²SCAN relaxations of a search, in our DFT code, 21 runs (169 atoms): 497 to 2,145 s each on 4 vCPUs (AMD EPYC, Intel Xeon).", "rough r²SCAN bands, with their saddles and descents, in our DFT code, 45 runs (169 atoms): 425 to 7,046 s each on 4 vCPUs (AMD EPYC, AMD EPYC 9755, Intel Xeon).", "r²SCAN saddle search and single point, in our DFT code, 3 runs (169 atoms): 399 to 1,271 s each on 8 vCPUs (AMD EPYC, Intel Xeon).", "single points in HSE06, DD-PBE0, HISS, with the search for lower states, in our DFT code, 6 runs (169 atoms): 42 to 54 s each on one H100.", "HSE06 saddle search and single point, in our DFT code, 3 runs (169 atoms): 34 to 108 s each on one H100.", "r²SCAN relaxation and single point, in our DFT code, 3 runs (169 atoms): 287 to 928 s each on 8 vCPUs (AMD EPYC, Intel Xeon).", "HSE06 relaxation and single point, in our DFT code, 3 runs (169 atoms): 23 to 27 s each on one H100.", "the whole cell's rough r²SCAN force constants, by finite differences, in our DFT code, 5 runs (169 atoms): 204 to 242 s each on one H100."]}